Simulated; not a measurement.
{"series": "Reactions of TiH2F2 in the gas: exchange at Ti–F", "what_changes": "the other molecule", "about": "These values are gathered from the members' own records, and the series may have further members that aren't given here. A pair of members is compared in the methods that have both. The methods disagree on it if two put it in opposite orders, each by more than any stated margin, and it's otherwise too close to tell if one is within that margin. Signs are counted likewise. A percentage is null where the mean size is within the margin. Agreement between methods doesn't show that they're right.", "quantities": [{"quantity": "the reaction's enthalpy at 298 K, in kJ/mol", "methods_and_checks": ["Single points in def2-TZVPD in PySCF, on ωB97X-D3(BJ) structures (or in a few cases ωB97X-V's) that the learned potential OrbMol-v2 proposed, with harmonic thermal terms. Each is one reaction of free molecules in the gas, which was listed by rule, and the pair may react faster in another way. Against measurements on small molecules, ωB97M-V missed three of our five marks. Its reaction enthalpies are off by 7 kJ/mol on average (8%) in 27 cases with no transition metal, which passed, and by 20 (24%) in 14 with one, which missed. Its 16 rates of abstraction are off threefold on average, which passed. Its 12 other rates are off twentyfold, and their changes between like cases by 106%, which missed. The worst are its only two of transition metals: Ti(NMe2)4 with NH3 is ten million times too slow, for no known reason, and Fe(CO)4 with H2, which changes spin, 20,000 times too fast. Its 20 activation energies are off by 7 kJ/mol (42%), which missed. In that order CCSD(T), which lacks that Ti case, is off by 6%, 16%, elevenfold, eightfold and 21%. Four more cases have no calculated rate. Nearly all the rates are of silanes and germanes, and none is of Mo, W, Ru, Rh or Ir, nor of an exchange between centres, a silylation, an addition to an oxo or a transfer of O."], "members": [{"member": "TiH2F2 + AlH3 → TiH3F + AlH2F", "note": "Its own record has doubts.", "ωB97M-V": 42.2, "PW6B95-D3(BJ)": 45.3, "PBE0-D3(BJ)": 50.1, "r²SCAN-D4": 53.4}, {"member": "TiH2F2 + BH3 → TiH3F + BH2F", "note": "Its own record has doubts.", "ωB97M-V": 80.3, "PW6B95-D3(BJ)": 79.9, "PBE0-D3(BJ)": 83.8, "r²SCAN-D4": 92.3}, {"member": "TiH2F2 + H2 → TiH3F + HF", "ωB97M-V": 218.8, "PW6B95-D3(BJ)": 223.3, "PBE0-D3(BJ)": 219.1, "r²SCAN-D4": 238.4}, {"member": "TiH2F2 + SiH4 → TiH3F + SiH3F", "ωB97M-V": 106.1, "PW6B95-D3(BJ)": 110.4, "PBE0-D3(BJ)": 115.4, "r²SCAN-D4": 120.6}], "agreement": {"margin": 4.0, "all methods": {"on_each_member's_sign": {"agree": 4, "disagree": 0}, "on_each_pair's_order": {"agree": 6, "disagree": 0}}, "PW6B95-D3(BJ) against ωB97M-V": {"on_each_member's_sign": {"agree": 4, "disagree": 0}, "on_each_pair's_order": {"agree": 6, "disagree": 0}, "mean_difference": 2.88, "mean_absolute_difference_as_percent_of_the_mean_size": 2.7, "mean_absolute_difference_in_changes_between_members_as_percent_of_their_mean_size": 2.9}, "PBE0-D3(BJ) against ωB97M-V": {"on_each_member's_sign": {"agree": 4, "disagree": 0}, "on_each_pair's_order": {"agree": 6, "disagree": 0}, "mean_difference": 5.25, "mean_absolute_difference_as_percent_of_the_mean_size": 4.7, "mean_absolute_difference_in_changes_between_members_as_percent_of_their_mean_size": 5.7}, "r²SCAN-D4 against ωB97M-V": {"on_each_member's_sign": {"agree": 4, "disagree": 0}, "on_each_pair's_order": {"agree": 6, "disagree": 0}, "mean_difference": 14.3, "mean_absolute_difference_as_percent_of_the_mean_size": 12.8, "mean_absolute_difference_in_changes_between_members_as_percent_of_their_mean_size": 5.0}}}]}